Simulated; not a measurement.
{"material": "P4₂/mnm RuIn₃(101) on P2₁/m ZrS₃(001)", "family": "junctions of semiconductors and insulators", "design": {"substrate": "ZrS3", "film": "RuIn3", "fit": 1}, "method": "One abrupt interface between two stoichiometric slabs in vacuum, at 0 K, with the film strained to the substrate. Indices are on the axes of each space group's standard setting. Each crystal was relaxed beforehand in r²SCAN+rVV10 in VASP. The learned potential PET-MAD ranked its faces and endings, and with D3 chose the arrangement, and but for magnetic metals and some other magnets set the film's thinning and inner displacements and each slab's far face, which DFT holds as they are. r²SCAN+rVV10 in our DFT code (PAW, 480 eV, dipole correction) relaxed up to 6 Å on each side of the interface, and the same atoms of each slab alone, for up to three pairs of endings. The values are those of the pair with the highest work of separation less the cost of its two cuts, which is the potential's less what the bare slabs gain in DFT. Band edges are those of the unstrained bulk crystals in HSE06, plus any spin–orbit shift from r²SCAN in VASP, lined up by the atoms' potentials in each slab's middle, and followed to the interface along any field there.", "check_against_measurements": {"summary": "The valence offsets were compared with published measurements on 103 pairs, whatever face was measured, and the conduction offsets on 40, many of them derived from measured gaps. They were 0.91 and 0.93 eV off (root mean square). Half of the valence offsets were within 0.38 eV, but 19 missed by over 1 eV, and the worst by 3.9 eV. Sorted afterwards, those with a face that is said to be made neutral by a partly filled plane, or with a warning of a field, did no better than predicting no change, and those with a gap of over 6 eV were about 1.2 eV off. The work and the dipole are unchecked. About a fifth of the library was added after this comparison: most of its magnets, ordered alloys and semimetals, every crystal of over 24 atoms, and those with Pr, Nd or a noble gas.", "properties": {"valence offset": {"bar": "missed, with a mean error in a change of 0.92 eV, against a bar of 0.35 and 1.76 for predicting no change", "least_change_taken_as_resolved": "0.95 eV"}, "conduction offset": {"bar": "missed, with a mean error in a change of 0.70 eV, against a bar of 0.35 and 1.42 for predicting no change", "least_change_taken_as_resolved": "0.95 eV"}}}, "warnings": ["Nothing tests how far the two crystals would react in time, or whether this interface could be grown. Other faces, endings or oxygen contents can give very different values."], "caution": "Some of these results are doubtful; see the notes after them.", "substrate": {"formula": "ZrS3", "space_group": "P2_1/m", "lattice_lengths_A": [5.143, 3.637, 9.022], "face": "(001)", "cells_in_the_ending": 1, "outer_planes_before_relaxing": "S₂, Zr at 1.6 Å, S at 2.5 Å", "on_the_relaxed_bare_face": "each element's outermost atom lies at a depth of 0.0 Å for S and 1.6 Å for Zr", "hse06_gap_eV": 1.97, "r2scan_rvv10_gap_without_spin_orbit_coupling_eV": 1.43, "spin_orbit_coupling_included": true, "bare_ionisation_energy_eV": 6.61, "bare_electron_affinity_eV": 4.64}, "film": {"formula": "RuIn3", "space_group": "P4_2/mnm", "lattice_lengths_A": [7.008, 7.008, 7.279], "face": "(101)", "cells_in_the_ending": 1, "outer_planes_before_relaxing": "In, In₂ at 0.5 Å, Ru₂ at 1.7 Å, In₂ at 2.1 Å (the cut goes through a plane of In₂, and leaves it partly filled, with In)", "on_the_relaxed_bare_face": "each element's outermost atom lies at a depth of 0.0 Å for In and 1.5 Å for Ru", "note": "The lattice lengths are the unstrained crystal's, and the bare levels the strained film's.", "hse06_gap_eV": 0.56, "r2scan_rvv10_gap_without_spin_orbit_coupling_eV": 0.38, "spin_orbit_coupling_included": true, "bare_ionisation_energy_eV": 4.61, "bare_electron_affinity_eV": 4.05}, "fit": "1 cell of RuIn₃(101) on 4 of ZrS₃(001), with [010] along [010], in 74.8 Å² and 176 atoms; the film is strained by +3.8% and +1.8% in the plane and −1.6% along its normal", "values": {"valence_offset_eV": 1.39, "conduction_offset_eV": -0.02, "work_of_separation_J_per_m2": 0.81, "shortest_distance_across_A": 2.44, "interface_dipole_eV": -0.61, "alignment": "between types I and II, as the two conduction edges are nearly level"}, "standard_errors": {}, "definitions": {"valence_offset_eV": "The film's valence edge less the substrate's.", "conduction_offset_eV": "The film's conduction edge less the substrate's.", "work_of_separation_J_per_m2": "The energy to part the interface into two relaxed slabs, with the film still strained.", "shortest_distance_across_A": "The shortest distance between an atom of the substrate and one of the film.", "interface_dipole_eV": "How far joining raises the film's levels against the substrate's, from where a common vacuum level puts them."}, "search": ["the learned potential PET-MAD, with D3's dispersion, relaxed 30 placings of 3 pairs of endings, and has a work of separation of 0.93 J/m² for this one", "ZrS₃ ends, before relaxing and in one cell of its face, in S₂, Zr at 1.6 Å, S at 2.5 Å", "RuIn₃ ends, before relaxing and in one cell of its face, in In, In₂ at 0.5 Å, Ru₂ at 1.7 Å, In₂ at 2.1 Å (the cut goes through a plane of In₂, and leaves it partly filled, with In)"], "other_endings": ["in the same DFT with RuIn₃ ending in In, In₂ at 0.4 Å, Ru₂ at 0.8 Å, In₂ at 2.0 Å (the cut goes through a plane of In₂, and leaves it partly filled, with In), which ranks 0.11 J/m² behind: valence offset +1.23 eV, conduction offset −0.18 eV, dipole −1.02 eV and work of separation 0.71 J/m², with a bare ionisation energy of 4.36 eV for RuIn₃ and Ru–S nearest across (its joined cell's furthest atom, of In, moved 1.06 Å; less sure, for next to no gap in the joined cell and the start of a reaction or of mixing)", "in the same DFT with RuIn₃ ending in In, In at 0.5 Å, In at 1.1 Å, Ru₂ at 2.3 Å (the cut goes through a plane of In₂, and leaves it partly filled, with In), which ranks 0.51 J/m² behind: valence offset +1.58 eV, conduction offset +0.17 eV, dipole −0.49 eV and work of separation 0.28 J/m², with a bare ionisation energy of 4.54 eV for RuIn₃ and In–S nearest across (its joined cell's furthest atom, of In, moved 1.40 Å; less sure, for states deep in a bare slab's gap and a rearranged joined cell)"], "bonding": "shortest distance across 2.44 Å (Ru–S, the film's atom first); contacts within 1.17 times their covalent radii and 0.7 Å of both atoms' shortest: Ru–S 2.7 per nm² at 2.44–2.46 Å, In–S 8.0 per nm² at 2.55–2.82 Å", "structure": {"cell_A": [[7.273, 0.0, 0.0], [0.0, 10.286, 0.0], [0.0, 0.0, 64.0]], "symbols": "S S Zr S S Zr S S S S Zr S S Zr S S S S Zr S S Zr S S S S Zr S S Zr S S S S Zr S S Zr S S S S Zr S S Zr S S S S Zr S S Zr S S S S Zr S S Zr S S S S Zr S S Zr S S S S Zr S S Zr S S S S Zr S S Zr S S S S Zr S S Zr S S In In In Ru Ru In In In In In In Ru Ru In In In In In In Ru Ru In In In In In In Ru Ru In In In In In In Ru Ru In In In In In In Ru Ru In In In In In In Ru Ru In In In In In In Ru Ru In In In In In In Ru Ru In In In In In In Ru Ru In In In", "substrate_atoms": 96, "positions_from_the_learned_potential_A": [[0.91, 5.06, 7.21], [0.9, 1.98, 7.21], [2.73, 0.95, 8.78], [2.73, 3.52, 9.7], [0.91, 0.94, 10.65], [0.91, 3.52, 11.56], [2.73, 2.47, 13.12], [2.73, 4.54, 13.14], [0.91, 1.09, 16.16], [0.91, 3.15, 16.18], [2.73, 2.11, 17.74], [2.73, 4.68, 18.63], [0.91, 2.11, 19.61], [0.91, 4.68, 20.5], [2.73, 3.64, 22.06], [2.73, 0.56, 22.08], [0.91, 2.25, 25.1], [0.91, 4.31, 25.12], [2.73, 3.27, 26.68], [2.74, 0.73, 27.63], [0.87, 3.27, 28.54], [0.92, 0.75, 29.48], [2.67, 4.32, 30.9], [2.73, 2.22, 30.88], [0.91, 10.2, 7.21], [0.9, 7.12, 7.21], [2.73, 6.09, 8.78], [2.73, 8.66, 9.7], [0.91, 6.08, 10.65], [0.91, 8.66, 11.56], [2.73, 7.62, 13.12], [2.73, 9.68, 13.14], [0.91, 6.23, 16.16], [0.91, 8.29, 16.18], [2.73, 7.25, 17.74], [2.73, 9.82, 18.63], [0.91, 7.25, 19.61], [0.91, 9.82, 20.5], [2.73, 8.78, 22.06], [2.73, 5.7, 22.08], [0.91, 7.39, 25.1], [0.91, 9.46, 25.12], [2.73, 8.42, 26.68], [2.73, 5.84, 27.61], [0.9, 8.41, 28.59], [0.96, 5.75, 29.46], [2.76, 9.85, 30.94], [2.75, 6.99, 30.95], [4.55, 5.06, 7.21], [4.54, 1.98, 7.21], [6.36, 0.95, 8.78], [6.36, 3.52, 9.7], [4.54, 0.94, 10.65], [4.55, 3.52, 11.56], [6.36, 2.47, 13.12], [6.36, 4.54, 13.14], [4.55, 1.09, 16.16], [4.55, 3.15, 16.18], [6.36, 2.11, 17.74], [6.36, 4.68, 18.63], [4.55, 2.11, 19.61], [4.55, 4.68, 20.5], [6.36, 3.64, 22.06], [6.36, 0.56, 22.08], [4.55, 2.25, 25.1], [4.55, 4.31, 25.12], [6.36, 3.27, 26.68], [6.36, 0.67, 27.65], [4.59, 3.27, 28.55], [4.53, 0.74, 29.5], [6.27, 4.98, 31.64], [6.35, 1.96, 30.9], [4.55, 10.2, 7.21], [4.54, 7.12, 7.21], [6.36, 6.09, 8.78], [6.36, 8.66, 9.7], [4.54, 6.08, 10.65], [4.55, 8.66, 11.56], [6.36, 7.62, 13.12], [6.36, 9.68, 13.14], [4.55, 6.23, 16.16], [4.55, 8.29, 16.18], [6.36, 7.25, 17.74], [6.36, 9.82, 18.63], [4.55, 7.25, 19.61], [4.55, 9.82, 20.5], [6.36, 8.78, 22.06], [6.36, 5.7, 22.08], [4.55, 7.39, 25.1], [4.55, 9.46, 25.12], [6.36, 8.42, 26.68], [6.37, 5.82, 27.63], [4.57, 8.41, 28.58], [4.53, 5.77, 29.44], [6.42, 10.26, 31.54], [6.39, 6.95, 30.87], [4.7, 7.68, 56.79], [5.54, 4.51, 56.45], [0.05, 9.66, 56.49], [2.17, 0.4, 55.14], [3.53, 5.68, 55.17], [2.17, 7.95, 54.96], [3.36, 2.79, 55.01], [4.7, 10.05, 54.66], [1.02, 4.85, 54.76], [0.01, 1.79, 54.27], [5.81, 6.85, 54.01], [7.14, 9.16, 53.76], [5.87, 4.04, 53.81], [3.52, 5.26, 52.59], [2.14, 0.16, 52.57], [4.7, 2.28, 52.16], [1.04, 7.44, 52.09], [5.79, 9.61, 51.57], [7.19, 4.47, 51.57], [2.18, 5.78, 50.38], [3.53, 0.64, 50.38], [2.18, 2.95, 50.03], [3.54, 8.09, 50.03], [4.67, 4.99, 49.62], [1.04, 10.13, 49.62], [7.17, 7.03, 49.22], [5.81, 1.88, 49.22], [7.17, 4.19, 48.86], [5.81, 9.34, 48.86], [3.56, 0.36, 47.68], [2.15, 5.51, 47.68], [4.68, 7.65, 47.14], [1.04, 2.51, 47.14], [5.79, 4.66, 46.6], [7.19, 9.81, 46.6], [2.18, 0.83, 45.41], [3.53, 5.97, 45.41], [2.18, 8.29, 45.06], [3.54, 3.14, 45.06], [4.67, 0.04, 44.65], [1.04, 5.18, 44.65], [7.17, 2.08, 44.25], [5.81, 7.22, 44.25], [7.17, 9.53, 43.89], [5.81, 4.39, 43.89], [3.56, 5.7, 42.71], [2.15, 0.56, 42.71], [4.68, 2.7, 42.17], [1.04, 7.85, 42.17], [5.79, 10.0, 41.63], [7.19, 4.86, 41.63], [2.18, 6.17, 40.44], [3.53, 1.03, 40.44], [2.18, 3.34, 40.09], [3.54, 8.48, 40.09], [4.67, 5.38, 39.69], [1.04, 0.23, 39.69], [7.17, 7.42, 39.28], [5.81, 2.27, 39.28], [7.17, 4.58, 38.92], [5.81, 9.73, 38.92], [3.57, 0.72, 37.75], [2.13, 5.85, 37.74], [4.68, 7.99, 37.27], [1.01, 2.88, 37.19], [5.82, 5.06, 36.7], [7.12, 10.19, 36.65], [2.18, 1.17, 35.51], [3.49, 6.33, 35.52], [2.21, 8.7, 35.34], [3.65, 3.45, 35.16], [4.63, 0.43, 34.67], [1.01, 5.57, 34.73], [6.98, 2.48, 34.28], [5.68, 7.63, 34.34], [7.05, 9.99, 33.9], [5.84, 4.87, 34.02], [3.56, 5.66, 32.96], [2.05, 0.94, 32.97], [0.98, 8.06, 32.58]], "relaxed_positions_A": [[0.91, 5.06, 7.21], [0.9, 1.98, 7.21], [2.73, 0.95, 8.78], [2.73, 3.52, 9.7], [0.91, 0.94, 10.65], [0.91, 3.52, 11.56], [2.73, 2.47, 13.12], [2.73, 4.54, 13.14], [0.91, 1.09, 16.16], [0.91, 3.15, 16.18], [2.73, 2.11, 17.74], [2.73, 4.68, 18.63], [0.91, 2.11, 19.61], [0.91, 4.68, 20.5], [2.73, 3.64, 22.06], [2.73, 0.56, 22.08], [0.91, 2.25, 25.1], [0.91, 4.31, 25.12], [2.73, 3.27, 26.68], [2.75, 0.71, 27.62], [0.89, 3.26, 28.53], [0.94, 0.73, 29.51], [2.66, 4.38, 30.9], [2.73, 2.18, 30.89], [0.91, 10.2, 7.21], [0.9, 7.12, 7.21], [2.73, 6.09, 8.78], [2.73, 8.66, 9.7], [0.91, 6.08, 10.65], [0.91, 8.66, 11.56], [2.73, 7.62, 13.12], [2.73, 9.68, 13.14], [0.91, 6.23, 16.16], [0.91, 8.29, 16.18], [2.73, 7.25, 17.74], [2.73, 9.82, 18.63], [0.91, 7.25, 19.61], [0.91, 9.82, 20.5], [2.73, 8.78, 22.06], [2.73, 5.7, 22.08], [0.91, 7.39, 25.1], [0.91, 9.46, 25.12], [2.73, 8.42, 26.68], [2.74, 5.83, 27.57], [0.9, 8.41, 28.56], [0.97, 5.75, 29.42], [2.8, 9.8, 30.94], [2.7, 7.02, 30.89], [4.55, 5.06, 7.21], [4.54, 1.98, 7.21], [6.36, 0.95, 8.78], [6.36, 3.52, 9.7], [4.54, 0.94, 10.65], [4.55, 3.52, 11.56], [6.36, 2.47, 13.12], [6.36, 4.54, 13.14], [4.55, 1.09, 16.16], [4.55, 3.15, 16.18], [6.36, 2.11, 17.74], [6.36, 4.68, 18.63], [4.55, 2.11, 19.61], [4.55, 4.68, 20.5], [6.36, 3.64, 22.06], [6.36, 0.56, 22.08], [4.55, 2.25, 25.1], [4.55, 4.31, 25.12], [6.36, 3.27, 26.68], [6.38, 0.68, 27.64], [4.57, 3.27, 28.55], [4.55, 0.74, 29.53], [6.18, 4.98, 31.55], [6.38, 1.97, 30.88], [4.55, 10.2, 7.21], [4.54, 7.12, 7.21], [6.36, 6.09, 8.78], [6.36, 8.66, 9.7], [4.54, 6.08, 10.65], [4.55, 8.66, 11.56], [6.36, 7.62, 13.12], [6.36, 9.68, 13.14], [4.55, 6.23, 16.16], [4.55, 8.29, 16.18], [6.36, 7.25, 17.74], [6.36, 9.82, 18.63], [4.55, 7.25, 19.61], [4.55, 9.82, 20.5], [6.36, 8.78, 22.06], [6.36, 5.7, 22.08], [4.55, 7.39, 25.1], [4.55, 9.46, 25.12], [6.36, 8.42, 26.68], [6.35, 5.82, 27.6], [4.56, 8.42, 28.56], [4.52, 5.8, 29.48], [6.48, 10.25, 31.49], [6.45, 6.97, 30.82], [4.67, 7.73, 56.8], [5.51, 4.56, 56.46], [0.02, 9.71, 56.5], [2.14, 0.45, 55.15], [3.5, 5.73, 55.18], [2.14, 8.0, 54.97], [3.33, 2.84, 55.02], [4.67, 10.1, 54.67], [0.99, 4.9, 54.77], [-0.02, 1.84, 54.28], [5.78, 6.9, 54.02], [7.11, 9.21, 53.76], [5.84, 4.08, 53.82], [3.5, 5.31, 52.6], [2.11, 0.21, 52.58], [4.67, 2.33, 52.17], [1.01, 7.49, 52.1], [5.77, 9.65, 51.58], [7.16, 4.52, 51.58], [2.15, 5.83, 50.39], [3.5, 0.68, 50.39], [2.15, 3.0, 50.04], [3.51, 8.14, 50.04], [4.65, 5.04, 49.63], [1.01, 10.17, 49.63], [7.14, 7.07, 49.23], [5.78, 1.93, 49.22], [7.14, 4.24, 48.87], [5.78, 9.38, 48.87], [3.53, 0.41, 47.68], [2.12, 5.56, 47.69], [4.65, 7.69, 47.15], [1.01, 2.55, 47.15], [5.77, 4.71, 46.61], [7.16, 9.85, 46.61], [2.15, 0.88, 45.42], [3.5, 6.02, 45.42], [2.15, 8.34, 45.07], [3.51, 3.19, 45.07], [4.65, 0.09, 44.66], [1.01, 5.23, 44.66], [7.14, 2.13, 44.26], [5.78, 7.26, 44.26], [7.14, 9.58, 43.9], [5.78, 4.44, 43.9], [3.53, 5.75, 42.72], [2.12, 0.61, 42.72], [4.65, 2.75, 42.18], [1.01, 7.89, 42.18], [5.77, 10.04, 41.64], [7.16, 4.91, 41.64], [2.15, 6.22, 40.45], [3.5, 1.07, 40.45], [2.15, 3.39, 40.1], [3.51, 8.53, 40.1], [4.65, 5.43, 39.69], [1.01, 0.28, 39.69], [7.14, 7.46, 39.29], [5.78, 2.32, 39.29], [7.14, 4.63, 38.93], [5.78, 9.77, 38.93], [3.55, 0.76, 37.76], [2.09, 5.87, 37.76], [4.68, 8.03, 37.3], [1.0, 2.96, 37.18], [5.76, 5.12, 36.68], [7.09, 10.28, 36.64], [2.15, 1.22, 35.53], [3.48, 6.38, 35.56], [2.19, 8.76, 35.42], [3.64, 3.48, 35.03], [4.61, 0.48, 34.69], [1.0, 5.52, 34.79], [6.96, 2.52, 34.24], [5.61, 7.7, 34.41], [7.03, 10.04, 33.88], [5.81, 4.92, 33.96], [3.51, 5.76, 32.99], [2.04, 0.83, 32.98], [0.87, 7.83, 32.87]], "largest_force_eV_per_A": 0.063}, "notes_on_the_results": {"warnings": ["The slab of RuIn₃ carries a field, by which its levels are put 0.19 eV lower at the interface than in its middle. The values are less sure for that.", "Alone, the slab of RuIn₃ has states deep in its gap, as a face that isn't fully reconstructed does. Its bare levels, the dipole and the work may therefore be far from a real surface's, and so may the line-up where the crystals hardly bond."]}, "run_times": ["structure search with the learned potential PET-MAD and D3 (176 atoms): 409 s on 16 vCPUs (AMD EPYC).", "r²SCAN+rVV10 potentials and edges of a bulk crystal in our DFT code, 2 runs (8 to 16 atoms): 7 to 8 s each on 16 vCPUs (AMD EPYC).", "HSE06 band edges of a bulk crystal in our DFT code (8 atoms): 9 s on 16 vCPUs (AMD EPYC).", "HSE06 band edges of a bulk crystal in our DFT code (16 atoms): 5 s on 60 vCPUs (AMD EPYC).", "r²SCAN+rVV10 relaxation of a slab in our DFT code, 7 runs (80 to 176 atoms): 40 to 745 s each on 16 vCPUs (AMD EPYC, Intel Xeon).", "r²SCAN+rVV10 single point of a slab in our DFT code, 7 runs (80 to 176 atoms): 26 to 464 s each on 16 vCPUs (AMD EPYC, Intel Xeon)."]}